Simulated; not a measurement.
{"series": "Diffusion of Ge along interfaces of Mo (bcc)", "what_changes": "the liner or cap", "about": "These values are gathered from the members' own records, and the series may have further members that aren't given here. A pair of members is compared in the methods that have both. The methods disagree on it if two put it in opposite orders, each by more than any stated margin, and it's otherwise too close to tell if one is within that margin. Signs are counted likewise. A percentage is null where the mean size is within the margin. Agreement between methods doesn't show that they're right.", "quantities": [{"quantity": "activation energy in the easiest direction, in eV", "methods_and_checks": ["r²SCAN forms and saddles in the DFT code, from a learned potential's search, with the other methods as single points on those structures, scaled to their own lattices. They're at 0 K, with one defect in a small periodic cell. Each activation energy counts from the lowest state in its own cell, so an interface that binds the mover can have a higher one than the crystal and still carry more. H, B, C, N and O were made to travel only as interstitials. Guests weren't tried inside the liner or cap. This sort missed its lab check, of activation energies along wires' interfaces. Differences between liners or caps were off by 0.39 eV, or 128% of their measured size. Real liners and caps are often amorphous, and ours are crystals."], "members": [{"member": "coincidence interface of Mo(001) with TiN(001)", "r²SCAN": 3.28, "PBEsol": 3.28, "RPBE": 2.84}, {"member": "coincidence interface of Mo(110) with Ti-terminated TiN(111)", "r²SCAN": 3.95, "PBEsol": 3.84, "RPBE": 3.57}, {"member": "coincidence interface of Mo(110) with β-Si3N4(0001)", "r²SCAN": 3.91, "PBEsol": 4.04, "RPBE": 3.57}], "agreement": {"margin": 0.05, "all methods": {"on_each_member's_sign": {"agree": 3, "disagree": 0}, "on_each_pair's_order": {"agree": 2, "disagree": 0, "too_close_to_tell": 1}}, "PBEsol against r²SCAN": {"on_each_member's_sign": {"agree": 3, "disagree": 0}, "on_each_pair's_order": {"agree": 2, "disagree": 0, "too_close_to_tell": 1}, "mean_difference": 0.00667, "mean_absolute_difference_as_percent_of_the_mean_size": 2.2, "mean_absolute_difference_in_changes_between_members_as_percent_of_their_mean_size": 35.8}, "RPBE against r²SCAN": {"on_each_member's_sign": {"agree": 3, "disagree": 0}, "on_each_pair's_order": {"agree": 2, "disagree": 0, "too_close_to_tell": 1}, "mean_difference": -0.387, "mean_absolute_difference_as_percent_of_the_mean_size": 10.4, "mean_absolute_difference_in_changes_between_members_as_percent_of_their_mean_size": 14.9}}}, {"quantity": "segregation energy of the lowest state, in eV (negative where it's bound)", "methods_and_checks": ["r²SCAN forms and saddles in the DFT code, from a learned potential's search, with the other methods as single points on those structures, scaled to their own lattices. They're at 0 K, with one defect in a small periodic cell. Each activation energy counts from the lowest state in its own cell, so an interface that binds the mover can have a higher one than the crystal and still carry more. H, B, C, N and O were made to travel only as interstitials. Guests weren't tried inside the liner or cap. This sort missed its lab check, of activation energies along wires' interfaces. Differences between liners or caps were off by 0.39 eV, or 128% of their measured size. Real liners and caps are often amorphous, and ours are crystals."], "members": [{"member": "coincidence interface of Mo(001) with TiN(001)", "r²SCAN": -1.87, "PBEsol": -1.77, "RPBE": -1.68}, {"member": "coincidence interface of Mo(110) with Ti-terminated TiN(111)", "r²SCAN": -0.64, "PBEsol": -0.58, "RPBE": -0.58}, {"member": "coincidence interface of Mo(110) with β-Si3N4(0001)", "r²SCAN": -0.98, "PBEsol": -0.84, "RPBE": -0.99}], "agreement": {"margin": 0.05, "all methods": {"on_each_member's_sign": {"agree": 3, "disagree": 0}, "on_each_pair's_order": {"agree": 3, "disagree": 0}}, "PBEsol against r²SCAN": {"on_each_member's_sign": {"agree": 3, "disagree": 0}, "on_each_pair's_order": {"agree": 3, "disagree": 0}, "mean_difference": 0.1, "mean_absolute_difference_as_percent_of_the_mean_size": 8.6, "mean_absolute_difference_in_changes_between_members_as_percent_of_their_mean_size": 6.5}, "RPBE against r²SCAN": {"on_each_member's_sign": {"agree": 3, "disagree": 0}, "on_each_pair's_order": {"agree": 3, "disagree": 0}, "mean_difference": 0.08, "mean_absolute_difference_as_percent_of_the_mean_size": 7.4, "mean_absolute_difference_in_changes_between_members_as_percent_of_their_mean_size": 16.3}}}, {"quantity": "activation energy in the easiest direction less the perfect crystal's, in eV", "methods_and_checks": ["r²SCAN forms and saddles in the DFT code, from a learned potential's search, with the other methods as single points on those structures, scaled to their own lattices. They're at 0 K, with one defect in a small periodic cell. Each activation energy counts from the lowest state in its own cell, so an interface that binds the mover can have a higher one than the crystal and still carry more. H, B, C, N and O were made to travel only as interstitials. Guests weren't tried inside the liner or cap. This sort missed its lab check, of activation energies along wires' interfaces. Differences between liners or caps were off by 0.39 eV, or 128% of their measured size. Real liners and caps are often amorphous, and ours are crystals."], "members": [{"member": "coincidence interface of Mo(001) with TiN(001)", "r²SCAN": -0.92, "PBEsol": -0.76, "RPBE": -0.92}, {"member": "coincidence interface of Mo(110) with Ti-terminated TiN(111)", "r²SCAN": -0.25, "PBEsol": -0.2, "RPBE": -0.2}, {"member": "coincidence interface of Mo(110) with β-Si3N4(0001)", "r²SCAN": -0.29, "PBEsol": 0.0, "RPBE": -0.2}], "agreement": {"margin": 0.05, "all methods": {"on_each_member's_sign": {"agree": 2, "disagree": 0, "too_close_to_tell": 1}, "on_each_pair's_order": {"agree": 2, "disagree": 0, "too_close_to_tell": 1}}, "PBEsol against r²SCAN": {"on_each_member's_sign": {"agree": 2, "disagree": 0, "too_close_to_tell": 1}, "on_each_pair's_order": {"agree": 2, "disagree": 0, "too_close_to_tell": 1}, "mean_difference": 0.167, "mean_absolute_difference_as_percent_of_the_mean_size": 34.2, "mean_absolute_difference_in_changes_between_members_as_percent_of_their_mean_size": 35.8}, "RPBE against r²SCAN": {"on_each_member's_sign": {"agree": 3, "disagree": 0}, "on_each_pair's_order": {"agree": 2, "disagree": 0, "too_close_to_tell": 1}, "mean_difference": 0.0467, "mean_absolute_difference_as_percent_of_the_mean_size": 9.6, "mean_absolute_difference_in_changes_between_members_as_percent_of_their_mean_size": 13.4}}}, {"quantity": "activation energy of that mover's dilute flux in the easiest direction less the perfect crystal's, in eV (with the segregation energy counted)", "methods_and_checks": ["r²SCAN forms and saddles in the DFT code, from a learned potential's search, with the other methods as single points on those structures, scaled to their own lattices. They're at 0 K, with one defect in a small periodic cell. Each activation energy counts from the lowest state in its own cell, so an interface that binds the mover can have a higher one than the crystal and still carry more. H, B, C, N and O were made to travel only as interstitials. Guests weren't tried inside the liner or cap. This sort missed its lab check, of activation energies along wires' interfaces. Differences between liners or caps were off by 0.39 eV, or 128% of their measured size. Real liners and caps are often amorphous, and ours are crystals."], "members": [{"member": "coincidence interface of Mo(001) with TiN(001)", "r²SCAN": -2.8, "PBEsol": -2.53, "RPBE": -2.6}, {"member": "coincidence interface of Mo(110) with Ti-terminated TiN(111)", "r²SCAN": -0.88, "PBEsol": -0.78, "RPBE": -0.78}, {"member": "coincidence interface of Mo(110) with β-Si3N4(0001)", "r²SCAN": -1.26, "PBEsol": -0.84, "RPBE": -1.18}], "agreement": {"margin": 0.05, "all methods": {"on_each_member's_sign": {"agree": 3, "disagree": 0}, "on_each_pair's_order": {"agree": 3, "disagree": 0}}, "PBEsol against r²SCAN": {"on_each_member's_sign": {"agree": 3, "disagree": 0}, "on_each_pair's_order": {"agree": 3, "disagree": 0}, "mean_difference": 0.263, "mean_absolute_difference_as_percent_of_the_mean_size": 16.0, "mean_absolute_difference_in_changes_between_members_as_percent_of_their_mean_size": 16.7}, "RPBE against r²SCAN": {"on_each_member's_sign": {"agree": 3, "disagree": 0}, "on_each_pair's_order": {"agree": 3, "disagree": 0}, "mean_difference": 0.127, "mean_absolute_difference_as_percent_of_the_mean_size": 7.7, "mean_absolute_difference_in_changes_between_members_as_percent_of_their_mean_size": 6.2}}}]}